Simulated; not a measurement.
{"series": "added HBr (18 for each (1×1) cell), on bare (111) faces of the class: oxide", "what_changes": "the material, and with it the slab's cell and thickness", "about": "These values are gathered from the members' own records, and the series may have further members that aren't given here. A pair of members is compared in the methods that have both. The methods disagree on it if two put it in opposite orders, each by more than any stated margin, and it's otherwise too close to tell if one is within that margin. Signs are counted likewise. A percentage is null where the mean size is within the margin. Agreement between methods doesn't show that they're right.", "quantities": [{"quantity": "the mean energy of HBr(g) → HBr(surface, split or whole), in eV", "methods_and_checks": ["r²SCAN+rVV10, on the lowest structures that a search on learned potentials and DFT's relaxations found. A mean or a change counts from the starting surface. RPBE, rev-vdW-DF2 and HSE06 are single points on the r²SCAN+rVV10 structures and lattice, and of those only rev-vdW-DF2 has dispersion. The cell keeps the untreated lattice, so a modified layer can be strained. Energies have no zero-point, thermal or spin–orbit terms, and none is a barrier. These values haven't been checked against measurements."], "members": [{"member": "bare bixbyite In₂O₃(111), at 10.1 per nm²", "note": "Back bonds broken in the cell: 15. Added atoms that lie beneath a neighbour, other than H on N, O or a halogen: 2. Atoms other than H, N, O, S and halogens that lie over 1.2 Å from the starting places that they best match: 3 In (up to 5.5 Å; 3 lifted by over 1.5 Å, and at most 4.3). Still whole: 0 of the 18 HBr. Formed, and still on the surface: 1 H₃O⁺.", "r²SCAN+rVV10": -1.52, "RPBE": -0.89, "rev-vdW-DF2": -1.33, "HSE06": -1.29}, {"member": "bare bixbyite Y₂O₃(111), at 9.3 per nm²", "note": "Back bonds broken in the cell: 21. Added atoms that lie beneath a neighbour, other than H on N, O or a halogen: 3. Atoms other than H, N, O, S and halogens that lie over 1.2 Å from the starting places that they best match: 2 Y (up to 4.7 Å; 2 lifted by over 1.5 Å, and at most 4.2). Still whole: 0 of the 18 HBr. New bonds among the surface's own atoms: 8 Y–O. Formed, and still on the surface: 3 H₂O (2 bonded to an atom of the surface) and 1 H₃O⁺.", "r²SCAN+rVV10": -1.76, "RPBE": -1.03, "rev-vdW-DF2": -1.53, "HSE06": -1.48}], "agreement": {"margin": 0.03, "all methods": {"on_each_member's_sign": {"agree": 2, "disagree": 0}, "on_each_pair's_order": {"agree": 1, "disagree": 0}}, "RPBE against r²SCAN+rVV10": {"on_each_member's_sign": {"agree": 2, "disagree": 0}, "on_each_pair's_order": {"agree": 1, "disagree": 0}, "mean_difference": 0.68, "mean_absolute_difference_as_percent_of_the_mean_size": 41.5, "mean_absolute_difference_in_changes_between_members_as_percent_of_their_mean_size": 41.7}, "rev-vdW-DF2 against r²SCAN+rVV10": {"on_each_member's_sign": {"agree": 2, "disagree": 0}, "on_each_pair's_order": {"agree": 1, "disagree": 0}, "mean_difference": 0.21, "mean_absolute_difference_as_percent_of_the_mean_size": 12.8, "mean_absolute_difference_in_changes_between_members_as_percent_of_their_mean_size": 16.7}, "HSE06 against r²SCAN+rVV10": {"on_each_member's_sign": {"agree": 2, "disagree": 0}, "on_each_pair's_order": {"agree": 1, "disagree": 0}, "mean_difference": 0.255, "mean_absolute_difference_as_percent_of_the_mean_size": 15.5, "mean_absolute_difference_in_changes_between_members_as_percent_of_their_mean_size": 20.8}}}, {"quantity": "the rise of the vacuum level over the slab's inside, in eV", "methods_and_checks": ["r²SCAN+rVV10, on the lowest structures that a search on learned potentials and DFT's relaxations found. A mean or a change counts from the starting surface. RPBE, rev-vdW-DF2 and HSE06 are single points on the r²SCAN+rVV10 structures and lattice, and of those only rev-vdW-DF2 has dispersion. The cell keeps the untreated lattice, so a modified layer can be strained. Energies have no zero-point, thermal or spin–orbit terms, and none is a barrier. These values haven't been checked against measurements. A rebuilt layer's shift of levels depends on the structure that its search ended in, which all the methods share. In 76 such layers a second search moved it by a mean 22% (0.24 eV) in r²SCAN+rVV10, and by up to 2 eV, with a change of sign. It moved 78 plain overlayers' shifts by a mean 4%, and seven of those by 0.05 to 0.5 eV."], "members": [{"member": "bare bixbyite In₂O₃(111), at 10.1 per nm²", "r²SCAN+rVV10": 1.67, "RPBE": 1.65, "rev-vdW-DF2": 1.43, "HSE06": 1.79}, {"member": "bare bixbyite Y₂O₃(111), at 9.3 per nm²", "r²SCAN+rVV10": 1.52, "RPBE": 1.52, "rev-vdW-DF2": 1.35, "HSE06": 1.58}], "agreement": {"margin": 0.03, "all methods": {"on_each_member's_sign": {"agree": 2, "disagree": 0}, "on_each_pair's_order": {"agree": 1, "disagree": 0}}, "RPBE against r²SCAN+rVV10": {"on_each_member's_sign": {"agree": 2, "disagree": 0}, "on_each_pair's_order": {"agree": 1, "disagree": 0}, "mean_difference": -0.01, "mean_absolute_difference_as_percent_of_the_mean_size": 0.6, "mean_absolute_difference_in_changes_between_members_as_percent_of_their_mean_size": 13.3}, "rev-vdW-DF2 against r²SCAN+rVV10": {"on_each_member's_sign": {"agree": 2, "disagree": 0}, "on_each_pair's_order": {"agree": 1, "disagree": 0}, "mean_difference": -0.205, "mean_absolute_difference_as_percent_of_the_mean_size": 12.9, "mean_absolute_difference_in_changes_between_members_as_percent_of_their_mean_size": 46.7}, "HSE06 against r²SCAN+rVV10": {"on_each_member's_sign": {"agree": 2, "disagree": 0}, "on_each_pair's_order": {"agree": 1, "disagree": 0}, "mean_difference": 0.09, "mean_absolute_difference_as_percent_of_the_mean_size": 5.6, "mean_absolute_difference_in_changes_between_members_as_percent_of_their_mean_size": 40.0}}}]}